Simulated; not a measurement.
{"formula": "LuOsH5", "space_group": "Cmcm", "property": "Bader charges", "method": {"name": "r²SCAN, with Bader's analysis of the density", "program": "our DFT code", "known_error": "In our tests on over 100 crystals, our DFT code's and VASP's mean charges of an element differed by 0.01 e in the median, and by about 0.3 e at most, in perchlorates, where our DFT code's match a calculation with all the electrons."}, "notes": ["Sites are numbered by element in the order of the structure's list, and are given only where an element's atoms differ by 0.05 e or more.", "A Bader charge is not an oxidation state: in a salt it's usually smaller, and in an alloy it also counts how the atoms share the space.", "Our own script averages the atoms' charges, and gives any maximum of the density on a bond between two like atoms of a non-metal or metalloid to those atoms.", "The values leave out spin–orbit coupling.", "The remaining notes are on the crystal's structure and ground state.", "The gap in r²SCAN is typically 20 to 30% too narrow, by our tests.", "With spin–orbit coupling a gap in r²SCAN is usually too narrow, so it needn't be nearer the real one than the gap without."], "values": {"mean_charges_e": {"Lu": 1.99, "Os": 0.12, "H": -0.42}, "charges_of_unlike_sites_e": {"H1": -0.37, "H2": -0.44}, "mean_basin_volumes_Å3": {"Lu": 13.2, "Os": 17.1, "H": 5.6}}, "structure": {"cell": {"a": 4.672, "b": 8.231, "c": 6.041}, "sites": [["Lu", "4c", 0, 0.3267, 0.25], ["Os", "4a", 0, 0, 0], ["H", "4c", 0, 0.8849, 0.25], ["H", "16h", 0.2322, 0.3718, 0.5644]], "relaxed_in": "r²SCAN", "starting_structure": "a guess, made by putting other elements into another crystal's structure, and relaxing or resizing it with learned potentials"}, "ground_state": {"method": "r²SCAN", "program": "our DFT code", "energy_above_hull_meV_per_atom": 0, "magnetic_order": "none"}, "run_times": {"this_property": ["Our DFT code, r²SCAN single point with Bader charges (14 atoms, 384 k-points): 38 s on 4 vCPUs (Intel Xeon)."]}}